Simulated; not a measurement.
{"title": "Diffusion of N through V, as an interstitial", "series": ["Light impurities in V, between the sites", "N in elemental metals, between the sites"], "method": "Plane-wave PAW DFT in VASP 6.6.1, in a neutral periodic cell of the ideal crystal, of fixed size, with no spin–orbit coupling. The supercells have no spin, though PBEsol tested the guest's main structures for a moment. The learned potentials PET-OMat-S 1.0 and PET-MAD-S 1.6 proposed structures and shaped the optimiser's steps, and give none of the values. r²SCAN relaxed them with quicker settings: a coarse 2×2×2 k-mesh, a smearing of 0.2 eV, a cutoff of 400 eV, and softer PAW datasets, some with fewer semicore shells. Those also gave the guest's force constants, by central differences with the host held still. Its final energies are single points at 500 eV, with the recommended or harder datasets, on a 5×5×5 mesh in the coarse mesh's density (Harris's energy), extrapolated from a smearing of 0.1 eV to none. For those each structure was given any symmetry that it had within 0.1 Å, and stretched to those datasets' lattice, which was relaxed at 800 eV. r²SCAN+rVV10, PBEsol and RPBE gave single points at those structures on the coarse mesh, stretched to each one's own lattice (for r²SCAN+rVV10 only to first order, by the pressure), and take r²SCAN's correction for the mesh and its force constants. Each relaxed its own gases and elements.", "search": "Between them the potentials found 2 forms and tried 39 paths. r²SCAN's runs on those that could matter numbered 3 for single points, 1 for relaxations and 1 for searches for saddles. Each new saddle that converged was followed down to its ends. Twenty random cases were searched again, harder and from another seed but with the same potentials. They gave no path that was over 0.02 eV (1%) lower. The guest may push out a host atom that stays near, but the crystal has no other defect. In a real film, grain boundaries are often much faster than the lattice.", "definitions": "A migration barrier is the highest saddle of the lowest path found on which the guest can travel without end in those directions, over its lowest form. Directions are on the conventional cell's three axes. The diffusivity is a lone interstitial's, from harmonic transition-state theory for each hop found, summed over the crystal's network of them. It counts only the guest's own vibrations, and leaves out the host's, tunnelling, recrossing, expansion, melting and changes of phase. The theory fails where a barrier is under a few kT, and an error of 0.1 eV is 0.75 decades at 400 °C. The activation energy and D₀ are those of the tangent to ln D against 1/kT. The permeability is the interstitials' steady flux times a film's thickness, with 1 bar of each named gas on one side and no guest on the other. It assumes a dilute solution, surfaces in equilibrium with the gases, and that no compound of the guest forms, so under a reactive gas it's only a coefficient, to be scaled down to the guest's real activity. A relaxation volume is the defect's swelling of the crystal at a fixed shape: the rise in the cell's pressure times its volume, over the bulk modulus for an even scaling of the perfect crystal. A free crystal's can differ much where the crystal is anisotropic or its atoms shift under pressure, and a small one even in sign. The strain energy is roughly what the even swelling would release, and hasn't been taken off.", "known_errors": "The main method was set against measurements of B, C, N or O in metals, few of which are the metals of chips: 17 activation energies were off by 11% on average (0.16 eV, at worst 0.59, and 8 too high), and their changes between hosts by 43%, with the right sign in 26 of the 27 large ones; 14 diffusivities were off by 1.3 decades on average (at worst 2.8, and 2 too high). That missed our marks for the diffusivities. Any other quantity here is unchecked. In tests, a still finer mesh moved barriers by up to 0.04 eV (3%) in eight cases, harder datasets at 600 eV by up to 0.01 eV (1%) in six, and a self-consistent density by as much in five. The fine mesh's own correction can be 0.2 eV (about 10%), so the path that the coarse one chose may not be quite the lowest. The cell's size wasn't tested. Relaxation volumes come from the coarse mesh, and were up to 12% off for five interstitials, and probably about 20% for copper's vacancy, though one doubtful test gave 50%. A hop that seemed to lie well under the highest had only one single point, which can miss its top.", "doubts": ["In tests with spin in another program, r²SCAN gave this crystal moments, alone or around a vacancy, which are probably an error of that functional. These runs leave them out."], "host": {"name": "V", "structure": "body-centred cubic", "space_group": "Im-3m (229)", "r²SCAN lattice constants, Å": [2.986, 2.986, 2.986], "r²SCAN bulk modulus, under a uniform stretch with no relaxation, GPa": 194, "supercell": "108 sites, about 13 Å or more from their images"}, "values": {"migration barrier in all three dimensions, eV": {"static": {"r²SCAN": 1.49, "r²SCAN+rVV10": 1.51, "PBEsol": 1.53, "RPBE": 1.4}, "with zero-point energies": {"r²SCAN": 1.46, "r²SCAN+rVV10": 1.48, "PBEsol": 1.49, "RPBE": 1.36}}, "agreement": "r²SCAN, r²SCAN+rVV10, PBEsol and RPBE put the lowest static barrier from 1.40 to 1.53 eV, a spread of 9% of r²SCAN's value.", "diffusivity": {"log₁₀ D, with D in m²/s": {"100 °C": {"r²SCAN": -26.7, "r²SCAN+rVV10": -26.9, "PBEsol": -27.1, "RPBE": -25.4}, "400 °C": {"r²SCAN": -17.7, "r²SCAN+rVV10": -17.9, "PBEsol": -18.0, "RPBE": -17.0}, "800 °C": {"r²SCAN": -13.6, "r²SCAN+rVV10": -13.7, "PBEsol": -13.7, "RPBE": -13.2}}, "activation energy at 400 °C, eV": {"r²SCAN": 1.49, "r²SCAN+rVV10": 1.5, "PBEsol": 1.52, "RPBE": 1.39}, "log₁₀ D₀ at 400 °C, with D₀ in m²/s": {"r²SCAN": -6.6, "r²SCAN+rVV10": -6.6, "PBEsol": -6.6, "RPBE": -6.6}}, "log₁₀ of the permeability, in atoms m⁻¹ s⁻¹": {"under N₂": {"100 °C": {"r²SCAN": 42.2, "r²SCAN+rVV10": 43.8, "PBEsol": 41.2, "RPBE": 32.4}, "400 °C": {"r²SCAN": 31.4, "r²SCAN+rVV10": 32.3, "PBEsol": 30.9, "RPBE": 26.0}, "800 °C": {"r²SCAN": 26.5, "r²SCAN+rVV10": 27.1, "PBEsol": 26.2, "RPBE": 23.1}}, "under NH₃ and H₂": {"100 °C": {"r²SCAN": 38.9, "r²SCAN+rVV10": 40.4, "PBEsol": 34.7, "RPBE": 31.3}, "400 °C": {"r²SCAN": 32.2, "r²SCAN+rVV10": 33.0, "PBEsol": 29.8, "RPBE": 28.0}, "800 °C": {"r²SCAN": 29.3, "r²SCAN+rVV10": 29.8, "PBEsol": 27.8, "RPBE": 26.6}}}}, "the lowest form, in r²SCAN": {"form": "The guest lies 1.49 Å from the nearest site, which is one of V.", "guest's nearest atoms' distances, Å": {"V": [1.9, 1.9, 2.02, 2.02, 2.02, 2.02]}, "guest's Bader charge, e": -1.73, "guest's Bader volume, Å³": 9.2, "quanta of the guest's vibrations, meV": [65, 65, 91], "relaxation volume, Å³": 6.0, "strain energy of the fixed cell, eV": 0.02, "atoms around the guest (x y z from it, Å)": "V -1.90 0.00 0.00; V 1.90 0.00 0.00; V 0.00 -1.43 -1.43; V 0.00 1.43 -1.43; V 0.00 -1.43 1.43; V 0.00 1.43 1.43; V 1.52 0.00 -2.98; V 1.52 -2.98 0.00; V -1.52 2.98 0.00; V -1.52 0.00 2.98; V 1.52 2.98 0.00; V 1.52 0.00 2.98; V -1.52 0.00 -2.98; V -1.52 -2.98 0.00"}, "the highest saddle for travel in all three dimensions, in r²SCAN": {"on a hop in which": "the guest moves 1.49 Å", "form": "The guest lies 1.67 Å from the nearest site, which is one of V.", "guest's nearest atoms' distances, Å": {"V": [1.91, 1.91, 1.91, 1.91]}, "guest's Bader charge, e": -1.61, "guest's Bader volume, Å³": 10.0, "quanta of the guest's vibrations across the path, meV": [73, 73], "relaxation volume, Å³": 7.1, "strain energy of the fixed cell, eV": 0.02, "atoms around the guest (x y z from it, Å)": "V -1.76 -0.74 0.00; V 0.00 0.74 -1.76; V 1.76 -0.74 0.00; V 0.00 0.74 1.76; V 0.00 -2.18 -1.49; V 0.00 -2.18 1.49; V -1.49 2.18 0.00; V 1.49 2.18 0.00"}, "path": {"about": "These hops can be repeated without end, with any steps between forms that differ by under 0.35 Å, which are taken to have no barrier and aren't listed. Energies here are r²SCAN's with the quicker settings, which can be 0.1 eV or more off, over form A, which is the lowest. A form with no energy wasn't fully relaxed in DFT, and its shape may be a learned potential's.", "forms": {"A": {"energy, eV": 0.0, "form": "The guest lies 1.49 Å from the nearest site, which is one of V.", "guest's nearest atoms' distances, Å": {"V": [1.9, 1.9, 2.02, 2.02, 2.02, 2.02]}}}, "hops": [{"from": "A", "to": "A", "in which": "the guest moves 1.49 Å", "top, eV": 1.49}]}, "run_times": ["a perfect crystal, relaxed in r²SCAN in VASP, 3 runs (1 atoms): 53 to 103 s each on 32 vCPUs (AMD EPYC, Intel Xeon).", "a perfect crystal, relaxed in PBEsol in VASP, 2 runs (1 atoms): 34 to 40 s each on 32 vCPUs (AMD EPYC, Intel Xeon).", "a perfect crystal, relaxed in RPBE in VASP, 2 runs (1 atoms): 36 to 37 s each on 32 vCPUs (Intel Xeon).", "a perfect crystal, relaxed in r²SCAN+rVV10 in VASP, 2 runs (1 atoms): 78 to 111 s each on 32 vCPUs (AMD EPYC).", "a reference gas, relaxed in r²SCAN in VASP, with its vibrations, 3 runs (2 to 4 atoms): 197 to 542 s each on 16 vCPUs (AMD EPYC).", "a reference gas, relaxed in PBEsol in VASP, with its vibrations, 3 runs (2 to 4 atoms): 131 to 211 s each on 16 vCPUs (AMD EPYC).", "a reference gas, relaxed in RPBE in VASP, with its vibrations, 3 runs (2 to 4 atoms): 90 to 210 s each on 16 vCPUs (AMD EPYC).", "a reference gas, relaxed in r²SCAN+rVV10 in VASP, with its vibrations, 3 runs (2 to 4 atoms): 550 to 1,448 s each on 16 vCPUs (AMD EPYC).", "single points in r²SCAN and r²SCAN+rVV10 in VASP, with Bader charges by critic2, and r²SCAN's levels on the fine mesh, 3 runs (108 to 109 atoms): 4,660 to 8,849 s each on 32 vCPUs (AMD EPYC, Intel Xeon).", "a PBEsol single point in VASP, on the coarse mesh, 3 runs (108 to 109 atoms): 1,324 to 2,545 s each on 16 vCPUs (AMD EPYC).", "a RPBE single point in VASP, on the coarse mesh, 3 runs (108 to 109 atoms): 1,564 to 1,759 s each on 16 vCPUs (AMD EPYC, Intel Xeon).", "a search for forms and paths with the learned potential PET-OMat-S 1.0, which only proposes structures (109 atoms): 374 s on 8 vCPUs (AMD EPYC).", "a search for forms and paths with the learned potential PET-MAD-S 1.6, which only proposes structures (109 atoms): 597 s on 8 vCPUs (AMD EPYC).", "the choice of the next runs, with any further paths from the learned potential PET-OMat-S 1.0, 3 runs: 2 s each on 4 vCPUs (AMD EPYC).", "a r²SCAN single point in VASP, to screen a proposed structure, 3 runs (109 atoms): 1,745 to 1,993 s each on 16 vCPUs (AMD EPYC).", "a r²SCAN relaxation in VASP, with the guest's force constants (109 atoms): 2,818 s on 32 vCPUs (AMD EPYC).", "a r²SCAN search for a saddle in VASP, with the guest's force constants and a descent to its ends (109 atoms): 8,004 s on 32 vCPUs (AMD EPYC).", "PBEsol single points in VASP, with and without spin, 2 runs (109 atoms): 3,825 to 4,426 s each on 16 vCPUs (AMD EPYC)."]}